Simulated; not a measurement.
{"material": "amorphous Sb₂₁Se₇₉", "family": "chalcogenide glasses", "design": {"Ge": 0, "As": 0, "Sb": 21, "Si": 0, "Ga": 0, "chalcogens": {"Se": 100}}, "nominal_atomic_percent": {"Sb": 21, "Se": 79.0}, "method": "One small cell of this glass. Two learned potentials were used, both NEPs fitted to r²SCAN-D3. The second is the first, fitted further with 1,739 structures of Sb with S, Se or Te. The second quenched this cell from the melt, at the density of its own larger glasses. The first's quench, which is also among the runs, only gave the glass's own record its density. r²SCAN-D3 in the DFT code relaxed the atoms without spin, with the volume held, and HSE06 was run on the result. A gap lies between a cell's highest filled and lowest empty levels at Γ. The gap without tail states leaves about four orbitals per hundred atoms out of each band. The formation energy is from the elements' crystals, with no correction. The quench is many orders of magnitude faster than any real melt's, and the glass has no hydrogen or pores, so a deposited film may be denser or lighter. This composition may crystallise or unmix when it is really melted. The potentials' structures are approximate, which can leave the gaps a little too narrow, and the second's haven't been compared with measurements. No glass with Sb and without Ge was compared with measurements.", "check_against_measurements": "None of these values has been checked against measurements.", "atoms_in_the_cell": {"Sb": 18, "Se": 65}, "shows_crystalline_order": false, "formation_energy_ev_per_atom": -0.058, "r2scan_gap_ev": null, "r2scan_gap_without_tail_states_ev": 1.57, "hse06_gap_ev": null, "hse06_gap_without_tail_states_ev": 2.051, "relaxation": {"converged": true, "largest_force_left_ev_per_angstrom": 0.028}, "structure_from_the_learned_potential": {"cubic_cell_side_angstrom": 13.777, "positions_angstrom": {"Sb": [[13.316, 3.019, 13.257], [4.705, 1.914, 1.487], [11.219, 7.294, 9.015], [0.588, 10.89, 8.312], [2.744, 4.851, 13.614], [11.82, 3.096, 5.747], [6.252, 9.086, 7.81], [9.682, 2.933, 11.844], [9.092, 11.385, 8.03], [12.581, 10.434, 5.19], [5.802, 12.157, 11.061], [11.953, 0.264, 9.145], [1.564, 4.486, 6.773], [0.829, 4.68, 3.214], [2.046, 0.873, 10.184], [3.592, 6.826, 10.11], [10.981, 7.169, 12.889], [0.73, 0.79, 2.748]], "Se": [[5.301, 1.394, 6.641], [9.425, 11.828, 1.464], [9.13, 11.579, 12.927], [11.278, 5.008, 11.437], [3.122, 0.537, 6.548], [11.805, 1.306, 11.752], [3.538, 12.355, 12.44], [3.433, 10.425, 5.803], [3.587, 7.642, 2.704], [7.755, 0.908, 3.509], [2.331, 10.369, 11.978], [10.777, 0.624, 5.698], [13.483, 12.528, 6.456], [6.451, 2.883, 3.216], [10.564, 7.677, 4.179], [1.067, 9.687, 1.524], [6.563, 11.652, 7.383], [8.835, 9.295, 4.283], [0.371, 10.626, 13.277], [5.692, 1.743, 8.929], [13.373, 12.252, 10.361], [9.991, 11.256, 4.826], [9.298, 5.328, 1.197], [8.984, 3.29, 8.413], [13.338, 7.923, 1.927], [6.867, 5.067, 10.694], [4.844, 9.089, 1.334], [5.181, 5.282, 6.64], [7.311, 6.257, 0.286], [9.785, 6.241, 5.879], [1.582, 9.078, 5.794], [13.687, 6.257, 8.971], [7.777, 6.947, 11.871], [1.361, 3.908, 11.588], [3.732, 2.852, 9.574], [3.599, 7.109, 12.687], [6.31, 6.429, 4.933], [10.81, 13.73, 1.614], [13.444, 6.66, 13.727], [8.453, 0.991, 5.772], [12.786, 2.786, 2.832], [3.19, 6.564, 6.638], [6.988, 10.633, 12.859], [5.084, 5.845, 3.029], [3.499, 11.508, 3.688], [1.279, 1.157, 0.238], [4.597, 9.225, 9.814], [12.754, 12.63, 2.354], [6.536, 0.73, 12.023], [6.506, 0.263, 0.549], [3.105, 12.922, 8.446], [13.531, 5.768, 5.314], [8.471, 9.128, 9.23], [11.597, 8.875, 11.029], [9.665, 4.196, 4.75], [0.298, 1.858, 8.563], [2.444, 3.219, 4.61], [1.187, 7.922, 10.014], [9.308, 12.991, 10.008], [4.957, 3.533, 13.287], [5.539, 10.73, 2.892], [11.297, 3.727, 8.318], [8.058, 5.458, 8.696], [9.618, 3.035, 0.702], [12.059, 9.568, 7.672]]}}, "structure_relaxed_by_dft": {"cubic_cell_side_angstrom": 13.777, "positions_angstrom": {"Sb": [[13.238, 3.071, 13.475], [4.698, 1.624, 1.679], [11.918, 7.252, 9.08], [0.59, 11.278, 8.726], [2.841, 4.708, 0.017], [11.56, 2.825, 6.095], [6.127, 8.807, 7.593], [9.534, 3.556, 11.85], [8.975, 11.127, 7.822], [12.821, 10.283, 5.402], [6.737, 13.538, 11.001], [11.807, 0.784, 9.55], [2.061, 3.936, 6.267], [0.24, 4.311, 3.001], [1.849, 1.04, 10.424], [3.919, 6.47, 10.13], [11.368, 7.57, 12.963], [0.303, 0.432, 2.77]], "Se": [[4.217, 1.844, 6.144], [9.497, 10.922, 0.789], [9.522, 11.014, 12.166], [11.491, 5.298, 11.647], [2.326, 0.373, 6.349], [11.463, 1.54, 12.179], [3.566, 12.146, 11.198], [2.999, 10.304, 6.338], [3.744, 7.653, 2.595], [7.342, 0.384, 3.823], [2.135, 10.368, 11.738], [10.262, 0.532, 6.085], [13.469, 12.527, 6.577], [6.745, 2.544, 3.026], [10.814, 7.624, 4.533], [1.306, 10.046, 1.578], [6.388, 11.372, 7.63], [9.038, 9.132, 4.098], [0.651, 11.205, 13.402], [5.206, 1.837, 8.31], [13.127, 12.544, 10.623], [9.536, 11.139, 5.155], [9.414, 6.019, 1.189], [8.348, 3.33, 8.603], [13.267, 8.64, 2.065], [7.233, 5.636, 11.203], [4.882, 9.57, 1.838], [5.788, 4.841, 5.914], [7.723, 7.363, 0.222], [9.75, 6.113, 6.035], [1.378, 9.015, 5.245], [0.413, 6.078, 8.515], [8.328, 7.727, 11.754], [1.268, 3.998, 11.802], [3.698, 2.879, 9.74], [3.578, 6.911, 12.693], [6.701, 6.22, 4.255], [10.212, 12.91, 1.74], [13.413, 6.783, 0.638], [7.901, 0.758, 6.055], [12.252, 2.23, 3.052], [3.791, 5.958, 6.491], [7.259, 11.028, 11.588], [5.328, 5.937, 2.388], [3.918, 11.793, 4.748], [1.133, 1.216, 0.416], [5.058, 8.789, 9.974], [12.446, 12.226, 2.278], [7.777, 0.616, 13.239], [6.052, 13.4, 0.714], [2.872, 13.075, 8.714], [13.708, 5.42, 5.282], [8.676, 8.577, 8.216], [12.787, 8.634, 11.046], [9.683, 4.11, 4.82], [0.088, 2.193, 8.847], [2.433, 3.185, 3.786], [1.955, 7.781, 9.014], [8.764, 0.257, 9.621], [4.926, 3.188, 13.405], [5.691, 10.534, 3.807], [10.704, 3.659, 8.527], [7.25, 5.408, 8.836], [8.923, 3.79, 0.627], [12.103, 9.675, 7.897]]}}, "notes_on_the_results": {"why_null": "Values of r2scan_gap_ev and hse06_gap_ev that aren't known to be sound are left out."}, "run_times": ["the first learned potential's quench at 0.5 K/ps in LAMMPS, 4 melts to a run, 4 runs (400 atoms): 5,734 to 6,697 s each on 4 vCPUs (AMD EPYC).", "the second learned potential's quench at 0.5 K/ps in LAMMPS, 16 melts to a run: 6,001 s on 16 vCPUs (AMD EPYC).", "the second learned potential's quench of small cells in LAMMPS, 6 cells to a run: 129 s on 8 vCPUs (AMD EPYC).", "r²SCAN-D3 relaxation of the atoms in the DFT code, 6 cells to a run: 391 s on 16 vCPUs (AMD EPYC).", "HSE06 single point, 6 cells to a run: 389 s on 16 vCPUs (Intel Xeon).", "r²SCAN-D3 single point, 6 cells to a run: 84 s on 16 vCPUs (Intel Xeon)."]}